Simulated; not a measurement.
{"material": "Fd-3m TiW(100) [bcc (100)] on C2/m MnPS₃(001)", "family": "metals on semiconductors and insulators", "design": {"substrate": "MnPS3", "film": "TiW", "fit": 1}, "method": "One abrupt interface between two stoichiometric slabs in vacuum, at 0 K, with the film strained to the substrate. Indices are on the axes of each space group's standard setting. Each crystal was relaxed beforehand in r²SCAN+rVV10 in VASP. The learned potential PET-MAD ranked its faces and endings, and with D3 chose the arrangement, and but for magnetic metals and some other magnets set the film's thinning and inner displacements and each slab's far face, which DFT holds as they are. r²SCAN+rVV10 in our DFT code (PAW, 480 eV, dipole correction) relaxed up to 6 Å on each side of the interface, and the same atoms of each slab alone, for up to three pairs of endings. The values are those of the pair with the highest work of separation less the cost of its two cuts, which is the potential's less what the bare slabs gain in DFT. Band edges are those of the unstrained bulk crystals in HSE06, plus any spin–orbit shift from r²SCAN in VASP, lined up by the atoms' potentials in each slab's middle, and followed to the interface along any field there.", "check_against_measurements": {"summary": "The barriers were compared with published measurements on 249 pairs, whatever face was measured and with a pair's two barriers related by its measured gap, and were 0.45 eV off for electrons and 0.53 for holes (root mean square), with the largest misses on wide gaps. Their differences between two substrates under one metal beat predicting none, though for electrons only narrowly without the gaps of over 5 eV, but those between two metals on one substrate didn't: they were 0.44 eV off against 0.38, though 70% of those measured at 0.2 eV or more had the right sign. The works were compared with those of 62 pairs, mostly from liquid drops on ceramics or glass and then raised by 28% (the median by which the solid metals' calculated surface energies exceed their liquids' measured surface tensions), and were 0.76 J/m² too high on average, most of all on nitrides, SiC and diamond, and their differences were worse than predicting none (1.04 against 0.54 J/m²). The dipole is unchecked. Where two metals' barriers were calculated to differ by 0.65 eV or more, the measured difference was typically a third of that, so a ranking of metals is the calculation's, and may not hold in real contacts. The 25 electron barriers that were calculated at 0.6 eV or less, with 1.5 eV or more for holes, were 0.5 eV too low on average. About a fifth of the library was added after this comparison: most of its magnets, ordered alloys and semimetals, every crystal of over 24 atoms, and those with Pr, Nd or a noble gas. Eleven electron barriers with those metals, seven of them Cr's, were then 0.77 eV off, or 0.43 without Cr on BN, which was 2.2 eV too low. Three more were stopped unfinished.", "properties": {"electron barrier": {"bar": "missed, with an error in a change of substrate of 0.63 eV, against a bar of 0.40 and 1.31 for predicting no change", "least_change_taken_as_resolved": "0.65 eV"}, "hole barrier": {"bar": "missed, with an error in a change of substrate of 0.80 eV, against a bar of 0.40 and 1.71 for predicting no change", "least_change_taken_as_resolved": "0.8 eV"}}, "failed": {"a barrier's change between two metals on one substrate": "an error of 0.44 eV, against a bar of 0.40 and 0.38 for predicting no change", "work of separation": "an error in a change of 1.04 J/m², against a bar of 0.45 and 0.54 for predicting no change"}}, "known_limit": "Against measurements of liquid metals on crystals with a gap, this method's works of separation did worse than predicting no change. They are those of ideal, clean faces, and can be many times the measured ones, above all on diamond, SiC and nitrides.", "warnings": ["HSE06 can miss a magnet's gap by over 1 eV. It makes those of iron(III)'s and chromium(III)'s oxides too wide, and those of manganese(II)'s compounds too narrow.", "TiW is a small ordered cell, which stands for a crystal whose mixed atoms are usually disordered.", "Nothing tests how far the two crystals would react in time, or whether this interface could be grown. Other faces, endings or oxygen contents can give very different values."], "caution": "Some of these results are doubtful; see the notes after them.", "substrate": {"formula": "MnPS3", "space_group": "C2/m", "lattice_lengths_A": [6.027, 10.438, 6.794], "face": "(001)", "cells_in_the_ending": 1, "outer_planes_before_relaxing": "S₃, P at 0.5 Å, Mn₂ at 1.6 Å, P at 2.7 Å", "on_the_relaxed_bare_face": "each element's outermost atom lies at a depth of 0.0 Å for S, 0.5 Å for P and 1.6 Å for Mn", "space_group_note": "The group is that without the spins. The cell was relaxed in a magnetic order of lower symmetry.", "hse06_gap_eV": 2.99, "r2scan_rvv10_gap_without_spin_orbit_coupling_eV": 1.91, "spin_orbit_coupling_included": false, "bare_ionisation_energy_eV": 6.69, "bare_electron_affinity_eV": 3.7}, "film": {"formula": "TiW", "space_group": "Fd-3m", "lattice_lengths_A": [6.341, 6.341, 6.341], "face": "(100)", "cells_in_the_ending": 1, "outer_planes_before_relaxing": "TiW, TiW at 1.6 Å", "on_the_relaxed_bare_face": "each element's outermost atom lies at a depth of 0.0 Å for Ti and 0.2 Å for W", "note": "The lattice lengths are the unstrained crystal's, and the bare levels the strained film's.", "bare_work_function_eV": 4.07}, "fit": "5 cells of TiW(100) on 3 of MnPS₃(001), with [001] along [100], in 94.4 Å² and 170 atoms; the film is strained by −1.2% and −5.0% in the plane and +3.8% along its normal", "values": {"electron_barrier_eV": 1.13, "hole_barrier_eV": 1.86, "work_of_separation_J_per_m2": 3.0, "shortest_distance_across_A": 2.35, "interface_dipole_eV": -0.76}, "standard_errors": {}, "definitions": {"electron_barrier_eV": "The substrate's conduction edge less the Fermi level.", "hole_barrier_eV": "The Fermi level less the substrate's valence edge.", "work_of_separation_J_per_m2": "The energy to part the interface into two relaxed slabs, with the film still strained.", "shortest_distance_across_A": "The shortest distance between an atom of the substrate and one of the film.", "interface_dipole_eV": "How far joining raises the film's levels against the substrate's, from where a common vacuum level puts them."}, "search": ["the learned potential PET-MAD, with D3's dispersion, relaxed 32 placings, and has a work of separation of 1.46 J/m² for this one", "MnPS₃ ends, before relaxing and in one cell of its face, in S₃, P at 0.5 Å, Mn₂ at 1.6 Å, P at 2.7 Å", "TiW ends, before relaxing and in one cell of its face, in TiW, TiW at 1.6 Å", "TiW's indices are on its ordered cell's axes, and its (100) is the (100) face of its parent bcc", "the potential has no spin, and was given Mg in place of Mn", "in the search, magnetic MnPS₃ kept its bulk's structure throughout"], "other_endings": [], "bonding": "shortest distance across 2.35 Å (Ti–P, the film's atom first); contacts within 1.17 times their covalent radii and 0.7 Å of both atoms' shortest: Ti–P 4.2 per nm² at 2.35–2.99 Å, Ti–S 12.7 per nm² at 2.35–2.71 Å, W–P 4.2 per nm² at 2.38–2.59 Å, W–S 8.5 per nm² at 2.40–2.56 Å", "magnetism": ["bulk MnPS₃ is antiferromagnetic, with 4.4 µB on Mn, which came lowest from 10 collinear starts in VASP's r²SCAN before it was relaxed, though another nearly ties with it; longer and non-collinear orders weren't tried, and the real crystal's may differ", "in our DFT code's spheres, which differ from VASP's, its magnetic atoms nearest the interface have 4.0 to 4.2 µB on Mn, against 4.3 µB on Mn at the bare face; inside the slab they have 4.3 µB on Mn", "MnPS₃'s cells are counted as magnetic ones, and its slab's moments needn't cancel", "with spins started as in the bulk, the joined cell has 4.3 µB, and its parts 0.0"], "moments_of_the_structures_atoms_bohr_magnetons": [0.0, -0.0, -0.0, -0.0, 4.33, -4.33, -0.0, -0.0, 0.0, -0.0, -0.0, 0.0, 0.0, -0.0, 4.33, -4.33, 0.0, -0.0, 0.0, -0.0, -0.0, -0.0, 0.0, 0.0, 4.17, -4.03, 0.0, -0.01, 0.0, 0.01, 0.0, -0.0, 0.0, -0.0, 4.33, -4.33, -0.0, 0.0, 0.0, -0.0, -0.0, -0.0, 0.0, 0.0, 4.33, -4.33, -0.0, 0.0, 0.0, -0.0, -0.02, -0.0, 0.01, -0.0, 3.96, -4.14, -0.0, 0.0, -0.01, 0.0, 0.0, 0.0, -0.0, 0.0, 4.33, -4.33, 0.0, 0.0, 0.0, -0.0, 0.0, 0.0, -0.0, 0.0, 4.33, -4.33, 0.0, -0.0, 0.0, -0.0, 0.0, 0.0, 0.0, 0.01, 4.15, -4.12, -0.0, 0.01, -0.0, 0.0, -0.4, -0.08, 0.1, 0.02, 0.13, 0.01, 0.28, -0.02, 0.3, -0.03, 0.19, -0.0, 0.17, 0.01, -0.36, -0.06, -0.41, -0.08, 0.09, 0.02, 0.12, 0.01, 0.24, -0.02, 0.32, -0.02, 0.21, -0.01, 0.12, -0.0, 0.01, -0.02, -0.42, -0.08, 0.1, 0.02, 0.14, 0.01, 0.27, -0.02, 0.34, -0.03, 0.26, -0.01, 0.12, -0.01, 0.11, -0.03, -0.41, -0.08, 0.09, 0.01, 0.13, 0.01, 0.29, -0.02, 0.33, -0.03, 0.23, -0.01, 0.11, 0.0, 0.02, -0.01, -0.41, -0.08, 0.1, 0.02, 0.14, 0.01, 0.27, -0.02, 0.34, -0.04, 0.26, -0.02, 0.2, 0.0, 0.26, -0.03], "structure": {"cell_A": [[6.027, 0.0, 0.0], [3.014, 15.658, 0.0], [0.0, 0.0, 43.2]], "symbols": "S S S P Mn Mn P S S S S S S P Mn Mn P S S S S S S P Mn Mn P S S S S S S P Mn Mn P S S S S S S P Mn Mn P S S S S S S P Mn Mn P S S S S S S P Mn Mn P S S S S S S P Mn Mn P S S S S S S P Mn Mn P S S S Ti W Ti W Ti W Ti W Ti W Ti W Ti W Ti W Ti W Ti W Ti W Ti W Ti W Ti W Ti W Ti W Ti W Ti W Ti W Ti W Ti W Ti W Ti W Ti W Ti W Ti W Ti W Ti W Ti W Ti W Ti W Ti W Ti W Ti W Ti W Ti W Ti W Ti W Ti W Ti W", "substrate_atoms": 90, "positions_from_the_learned_potential_A": [[6.05, 8.74, 6.6], [3.03, 6.92, 6.6], [6.12, 5.22, 6.61], [2.06, 5.22, 7.12], [2.05, 8.69, 8.22], [5.07, 6.96, 8.22], [5.06, 10.44, 9.32], [7.02, 10.44, 9.83], [7.1, 6.92, 9.84], [4.09, 8.74, 9.84], [2.01, 8.74, 13.1], [5.02, 6.92, 13.1], [2.08, 5.22, 13.11], [4.04, 5.22, 13.62], [4.04, 8.69, 14.72], [7.05, 6.96, 14.72], [7.05, 10.44, 15.81], [2.98, 10.44, 16.33], [3.06, 6.92, 16.33], [6.07, 8.74, 16.33], [3.99, 8.74, 19.6], [7.01, 6.92, 19.6], [4.07, 5.22, 19.61], [6.03, 5.22, 20.12], [6.03, 8.69, 21.21], [3.01, 6.96, 21.21], [3.01, 10.44, 22.31], [4.97, 10.44, 22.82], [5.05, 6.92, 22.83], [2.03, 8.74, 22.83], [3.03, 3.52, 6.6], [6.05, 1.7, 6.6], [3.11, 0.0, 6.61], [5.07, 0.0, 7.12], [5.07, 3.48, 8.22], [2.05, 1.74, 8.22], [2.05, 5.22, 9.32], [4.01, 5.22, 9.83], [4.09, 1.7, 9.84], [1.07, 3.52, 9.84], [5.02, 3.52, 13.1], [2.01, 1.7, 13.1], [5.1, 0.0, 13.11], [1.03, 0.0, 13.62], [1.03, 3.48, 14.72], [4.04, 1.74, 14.72], [4.04, 5.22, 15.81], [6.0, 5.22, 16.33], [6.07, 1.7, 16.33], [3.06, 3.52, 16.33], [0.98, 3.52, 19.6], [3.99, 1.7, 19.6], [1.06, 0.0, 19.61], [3.02, 0.0, 20.12], [3.01, 3.48, 21.21], [6.03, 1.74, 21.21], [6.02, 5.22, 22.31], [1.96, 5.22, 22.82], [2.03, 1.7, 22.83], [5.05, 3.52, 22.83], [3.03, 13.96, 6.6], [6.05, 12.13, 6.6], [3.11, 10.44, 6.61], [5.07, 10.44, 7.12], [5.07, 13.91, 8.22], [8.08, 12.18, 8.22], [8.08, 15.66, 9.32], [4.01, 15.66, 9.83], [4.09, 12.13, 9.84], [7.1, 13.96, 9.84], [5.02, 13.96, 13.1], [8.03, 12.13, 13.1], [5.1, 10.44, 13.11], [7.06, 10.44, 13.62], [7.05, 13.91, 14.72], [4.04, 12.18, 14.72], [4.04, 15.66, 15.81], [6.0, 15.66, 16.33], [6.07, 12.13, 16.33], [3.06, 13.96, 16.33], [7.01, 13.96, 19.6], [3.99, 12.13, 19.6], [7.08, 10.44, 19.61], [3.02, 10.44, 20.12], [3.01, 13.91, 21.21], [6.03, 12.18, 21.21], [6.02, 15.66, 22.31], [7.99, 15.66, 22.82], [8.06, 12.13, 22.83], [5.05, 13.96, 22.83], [3.51, 14.87, 36.6], [3.51, 11.72, 36.33], [5.01, 13.29, 34.91], [8.03, 13.29, 34.9], [3.5, 11.73, 33.28], [3.51, 14.86, 33.25], [8.03, 13.29, 31.63], [5.01, 13.29, 31.63], [3.5, 14.85, 30.01], [3.51, 11.72, 30.0], [5.02, 13.29, 28.35], [8.03, 13.27, 28.36], [3.49, 11.71, 26.73], [3.5, 14.85, 26.75], [8.14, 13.26, 25.02], [5.01, 13.36, 25.25], [3.51, 2.34, 36.6], [6.52, 14.85, 36.33], [5.01, 0.76, 34.91], [2.0, 0.76, 34.9], [6.52, 14.86, 33.28], [3.51, 2.33, 33.25], [2.0, 0.77, 31.63], [5.01, 0.77, 31.63], [3.51, 2.33, 30.01], [6.52, 14.85, 30.01], [5.0, 0.76, 28.36], [2.0, 0.77, 28.38], [6.52, 14.85, 26.7], [3.5, 2.32, 26.72], [1.84, 0.84, 25.12], [5.02, 0.71, 25.26], [3.51, 8.6, 36.6], [3.51, 5.46, 36.33], [5.01, 7.03, 34.91], [2.0, 7.03, 34.9], [3.5, 5.46, 33.28], [3.51, 8.59, 33.25], [2.0, 7.03, 31.63], [5.01, 7.03, 31.63], [3.51, 8.6, 30.0], [3.51, 5.46, 30.0], [5.02, 7.02, 28.34], [2.01, 7.03, 28.36], [3.5, 5.46, 26.68], [3.49, 8.59, 26.71], [2.08, 7.04, 24.88], [5.02, 7.04, 25.27], [6.52, 5.47, 36.6], [0.49, 2.33, 36.33], [2.0, 3.9, 34.91], [5.02, 3.9, 34.9], [0.49, 2.33, 33.28], [6.52, 5.46, 33.25], [5.01, 3.9, 31.63], [2.0, 3.9, 31.63], [6.53, 5.47, 30.0], [0.5, 2.33, 30.0], [2.01, 3.91, 28.34], [5.02, 3.9, 28.36], [0.5, 2.33, 26.79], [6.55, 5.47, 26.69], [5.1, 3.81, 25.2], [2.01, 3.93, 25.19], [6.52, 11.73, 36.6], [6.52, 8.59, 36.33], [2.0, 10.16, 34.91], [5.02, 10.16, 34.9], [6.52, 8.59, 33.28], [6.52, 11.73, 33.25], [5.01, 10.16, 31.63], [2.0, 10.16, 31.63], [6.52, 11.72, 30.0], [6.53, 8.59, 29.99], [1.99, 10.16, 28.32], [5.01, 10.16, 28.35], [6.55, 8.58, 26.69], [6.53, 11.73, 26.68], [4.96, 10.13, 25.18], [1.97, 10.07, 25.15]], "relaxed_positions_A": [[6.05, 8.74, 6.6], [3.03, 6.92, 6.6], [6.12, 5.22, 6.61], [2.06, 5.22, 7.12], [2.05, 8.69, 8.22], [5.07, 6.96, 8.22], [5.06, 10.44, 9.32], [7.02, 10.44, 9.83], [7.1, 6.92, 9.84], [4.09, 8.74, 9.84], [2.01, 8.74, 13.1], [5.02, 6.92, 13.1], [2.08, 5.22, 13.11], [4.04, 5.22, 13.62], [4.04, 8.69, 14.72], [7.05, 6.96, 14.72], [7.05, 10.44, 15.81], [2.98, 10.44, 16.33], [3.06, 6.92, 16.33], [6.07, 8.74, 16.33], [3.93, 8.74, 19.51], [6.81, 6.94, 19.87], [4.06, 5.3, 19.41], [5.79, 5.23, 20.66], [5.77, 8.65, 21.23], [2.94, 6.84, 20.83], [3.08, 10.29, 22.67], [5.13, 10.74, 22.51], [4.02, 7.6, 22.79], [0.76, 8.61, 23.96], [3.03, 3.52, 6.6], [6.05, 1.7, 6.6], [3.11, 0.0, 6.61], [5.07, 0.0, 7.12], [5.07, 3.48, 8.22], [2.05, 1.74, 8.22], [2.05, 5.22, 9.32], [4.01, 5.22, 9.83], [4.09, 1.7, 9.84], [1.07, 3.52, 9.84], [5.02, 3.52, 13.1], [2.01, 1.7, 13.1], [5.1, 0.0, 13.11], [1.03, 0.0, 13.62], [1.03, 3.48, 14.72], [4.04, 1.74, 14.72], [4.04, 5.22, 15.81], [6.0, 5.22, 16.33], [6.07, 1.7, 16.33], [3.06, 3.52, 16.33], [0.77, 3.63, 19.66], [3.97, 1.66, 19.38], [1.05, 0.11, 19.79], [3.04, 0.13, 20.3], [2.92, 3.59, 20.58], [5.89, 1.93, 21.1], [6.28, 5.33, 24.07], [2.01, 5.13, 22.89], [0.74, 2.14, 23.99], [4.12, 2.85, 22.43], [3.03, 13.96, 6.6], [6.05, 12.13, 6.6], [3.11, 10.44, 6.61], [5.07, 10.44, 7.12], [5.07, 13.91, 8.22], [8.08, 12.18, 8.22], [8.08, 15.66, 9.32], [4.01, 15.66, 9.83], [4.09, 12.13, 9.84], [7.1, 13.96, 9.84], [5.02, 13.96, 13.1], [8.03, 12.13, 13.1], [5.1, 10.44, 13.11], [7.06, 10.44, 13.62], [7.05, 13.91, 14.72], [4.04, 12.18, 14.72], [4.04, 15.66, 15.81], [6.0, 15.66, 16.33], [6.07, 12.13, 16.33], [3.06, 13.96, 16.33], [7.01, 14.1, 19.6], [3.9, 12.04, 19.53], [7.04, 10.34, 19.64], [2.94, 10.34, 20.27], [3.11, 13.83, 21.01], [6.04, 12.28, 20.84], [6.15, 15.75, 22.64], [8.18, 15.28, 22.88], [8.09, 12.18, 22.59], [5.14, 13.85, 22.73], [3.62, 14.85, 36.54], [3.62, 11.71, 36.28], [5.13, 13.28, 34.85], [8.14, 13.28, 34.84], [3.62, 11.71, 33.23], [3.62, 14.84, 33.2], [8.14, 13.28, 31.58], [5.13, 13.28, 31.58], [3.63, 14.85, 29.95], [3.62, 11.7, 29.94], [5.14, 13.27, 28.3], [8.15, 13.26, 28.31], [3.63, 11.76, 26.65], [3.66, 14.82, 26.69], [8.14, 13.32, 24.76], [5.16, 13.33, 25.19], [3.62, 2.33, 36.54], [6.64, 14.84, 36.28], [5.13, 0.75, 34.85], [2.12, 0.75, 34.84], [6.63, 14.84, 33.23], [3.62, 2.32, 33.2], [2.11, 0.75, 31.58], [5.13, 0.75, 31.58], [3.62, 2.33, 29.93], [6.64, 14.84, 29.95], [5.16, 0.74, 28.3], [2.13, 0.76, 28.3], [6.66, 14.8, 26.71], [3.63, 2.3, 26.69], [2.31, 0.72, 25.0], [5.23, 0.62, 25.16], [3.62, 8.59, 36.54], [3.62, 5.44, 36.28], [5.13, 7.01, 34.85], [2.12, 7.01, 34.84], [3.62, 5.45, 33.23], [3.62, 8.58, 33.2], [2.11, 7.02, 31.58], [5.13, 7.02, 31.58], [3.63, 8.58, 29.91], [3.62, 5.46, 29.91], [5.13, 7.03, 28.23], [2.11, 7.01, 28.25], [3.64, 5.44, 26.6], [3.63, 8.62, 26.63], [2.35, 6.89, 24.57], [5.09, 7.16, 25.02], [6.63, 5.46, 36.54], [0.61, 2.31, 36.28], [2.11, 3.88, 34.85], [5.13, 3.88, 34.84], [0.61, 2.32, 33.23], [6.64, 5.45, 33.2], [5.13, 3.88, 31.58], [2.12, 3.88, 31.58], [6.63, 5.46, 29.91], [0.61, 2.33, 29.94], [2.09, 3.9, 28.27], [5.12, 3.89, 28.27], [0.6, 2.31, 26.66], [6.64, 5.46, 26.63], [4.82, 3.56, 24.6], [2.05, 3.87, 25.12], [6.63, 11.72, 36.54], [6.64, 8.58, 36.28], [2.11, 10.14, 34.85], [5.13, 10.15, 34.84], [6.63, 8.58, 33.23], [6.64, 11.71, 33.2], [5.13, 10.15, 31.58], [2.12, 10.15, 31.58], [6.63, 11.69, 29.94], [6.64, 8.58, 29.91], [2.13, 10.15, 28.25], [5.15, 10.15, 28.26], [6.69, 8.58, 26.59], [6.65, 11.73, 26.64], [5.09, 10.25, 24.89], [2.22, 10.17, 25.06]], "largest_force_eV_per_A": 0.099}, "notes_on_the_results": {"warnings": ["The joined cell has rearranged, moving an atom of S in MnPS₃ by 1.8 Å, and another search could end elsewhere.", "The crystals have begun to react or mix, and the values include that. These atoms have lost at least half of their shortest bonds to their own crystal, and are bonded to the other: 2 S of MnPS₃ (from P to W), 1 P of MnPS₃ (from S to Ti) and 2 S of MnPS₃ (from P to Ti).", "Relaxation hadn't settled in the joined cell (0.10 eV/Å)."]}, "run_times": ["structure search with the learned potential PET-MAD and D3 (170 atoms): 222 s on 16 vCPUs (AMD EPYC).", "r²SCAN+rVV10 potentials and edges of a bulk crystal in our DFT code (10 atoms): 22 s on 16 vCPUs (AMD EPYC).", "HSE06 band edges of a bulk crystal in our DFT code (10 atoms): 52 s on 16 vCPUs (AMD EPYC).", "r²SCAN+rVV10 relaxation of a slab in our DFT code, 3 runs (170 atoms): 3,656 to 4,322 s each on 60 vCPUs (AMD EPYC, Intel Xeon).", "r²SCAN+rVV10 single point of a slab in our DFT code (170 atoms): 800 s on 60 vCPUs (Intel Xeon).", "r²SCAN+rVV10 relaxation of a slab in our DFT code, 2 runs (80 to 90 atoms): 166 to 323 s each on 16 vCPUs (AMD EPYC, Intel Xeon).", "r²SCAN+rVV10 single point of a slab in our DFT code, 2 runs (80 to 90 atoms): 110 to 118 s each on 16 vCPUs (AMD EPYC, Intel Xeon)."]}